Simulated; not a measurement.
{"reaction": "Rh(C2H5)Cl2 + Zn(C2H5)2 → Rh(C2H5)2Cl + Zn(C2H5)Cl", "what": "Exchange of ligands in the gas: Cl on Rh changes places with C2H5 on the Zn of Zn(C2H5)2.", "about": "One reaction of two uncharged molecules in the gas. The first is a precursor for atomic layer or chemical vapour deposition, a fragment of one or the product of its earlier exchanges, and the other a co-reactant, etchant, by-product or radical that it may meet. Such reactions run where doses overlap, and are only analogues of those on a surface. The reaction was listed by rule, so the same pair may react faster in another way, and its molecules may never have been made. Each is taken as a monomer, though some, such as BH3 and many of Al's, dimerise. Formulas show which atoms are joined, and no multiple bonds.", "method": {"program": "PySCF 2.15.1, in Gaussian basis sets with density fitting. Elements beyond Kr have scalar-relativistic core potentials, and lighter ones no relativity.", "search": "The learned potential OrbMol-v2 searched each molecule's shapes, conformers and spins. It sought the path from random guesses with the bonds half made, and by drawing the free molecules together, and followed each saddle down on both sides. Isomers of one complex are taken to interconvert freely.", "structures": "The lowest few forms of each molecule and the lowest path's saddles were relaxed in ωB97X-D3(BJ), in def2-TZVP with def2-SVP on C and H. So were that path's intermediates, and the reactants' complex and the deepest one where the potential binds them by over 34 kJ/mol, in one whole spin. That functional also gave the harmonic vibrations (by finite differences), the dipoles, the Mayer bond orders and the Hirshfeld charges, whose free atoms are spherical, spin-restricted Hartree–Fock ones.", "energies": "Single points on those structures in def2-TZVPD, with no counterpoise correction. ωB97M-V is the main method, and each molecule has the spin that is lowest in it. Open shells are unrestricted, and so is a singlet saddle, pair's complex or molecule with a partly filled d shell, where ωB97X-D3(BJ) finds that lower. Those states were tested for stability only in that functional, from which the others start. The d⁰ molecules of Cr, Ru and Os were tested too, unless a doubt says otherwise, but are taken as open shells only where all four functionals prefer that by 8 kJ/mol or more, since exact exchange favours it. Other singlet molecules are restricted and untested. r²SCAN has no exact exchange, and usually puts barriers too low. Spin–orbit coupling is left out, but for the levels of free O, OH and halogen atoms, which are from separate first-order PBE0 runs in our DFT code.", "CCSD(T)": "On restricted Hartree–Fock orbitals with a frozen core, in def2-TZVPP, plus MP2's change on going to def2-QZVPP. It isn't extrapolated to a complete basis. Transition metals' outer s and p shells, and the d shells of Ga to Br and In to I, are correlated in these valence bases with no counterpoise correction, which overbinds their saddles and complexes (by up to 26 kJ/mol, or 39%, in a few tests in MP2).", "thermal_terms": "Ideal gases at 1 bar, of rigid rotors with unscaled harmonic vibrations, each in one conformer. The entropy of modes under about 100 cm⁻¹ is damped by Grimme's formula. All the methods share these terms.", "rates": "Transition-state theory from the free reactants over each saddle, with Eckart's tunnelling. That is in series with their meeting, as hard spheres 5 Å across, and with the products' parting, by detailed balance with such a meeting (or for a single product, with its falling apart at kT/h). They're forward rates, in the limit of high pressure, with any complex in a steady state. An error of 10 kJ/mol changes one eightfold at 300 °C. The shared entropies' error can be tenfold too, and isn't in the spread."}, "known_errors": ["Against measurements on small molecules, ωB97M-V missed three of our five marks. Its reaction enthalpies are off by 7 kJ/mol on average (8%) in 27 cases with no transition metal, which passed, and by 20 (24%) in 14 with one, which missed. Its 16 rates of abstraction are off threefold on average, which passed. Its 12 other rates are off twentyfold, and their changes between like cases by 106%, which missed. The worst are its only two of transition metals: Ti(NMe2)4 with NH3 is ten million times too slow, for no known reason, and Fe(CO)4 with H2, which changes spin, 20,000 times too fast. Its 20 activation energies are off by 7 kJ/mol (42%), which missed. In that order CCSD(T), which lacks that Ti case, is off by 6%, 16%, elevenfold, eightfold and 21%. Four more cases have no calculated rate. Nearly all the rates are of silanes and germanes, and none is of Mo, W, Ru, Rh or Ir, nor of an exchange between centres, a silylation, an addition to an oxo or a transfer of O.", "In 47 random cases with a rate, most of them small, a separate search from other random starts gave one over ten times higher in 1 (2%), by 300,000 times, and over ten times lower in 2.", "DFT refines only the potential's lowest saddle for a stage, unless that fails. "], "molecules": {"Rh(C2H5)Cl2": {"spin": "singlet", "other_spins_over_it_kJ_mol": {"triplet": {"ωB97M-V": 8.9, "PW6B95-D3(BJ)": 8.5, "PBE0-D3(BJ)": 0.8, "r²SCAN-D4": -4.9}}, "reacting_bonds": ["Rh–Cl 2.20 Å, order 0.96"], "charges_e": ["Rh +0.39"], "dipole_D": 6.08, "symmetry_number": 1}, "Zn(C2H5)2": {"spin": "singlet", "reacting_bonds": ["Zn–C 1.96 Å, order 0.97"], "charges_e": ["Zn +0.48"], "dipole_D": 0.13, "symmetry_number": 2}, "Rh(C2H5)2Cl": {"spin": "singlet", "reacting_bonds": ["Rh–C 1.99 Å, order 1.03"], "charges_e": ["Rh +0.34"], "dipole_D": 5.5, "symmetry_number": 1}, "Zn(C2H5)Cl": {"spin": "singlet", "reacting_bonds": ["Zn–Cl 2.11 Å, order 1.02"], "charges_e": ["Zn +0.50"], "dipole_D": 2.61, "symmetry_number": 1}}, "reaction_enthalpy_at_298_K_kJ_mol": {"ωB97M-V": -137.7, "PW6B95-D3(BJ)": -138.6, "PBE0-D3(BJ)": -140.6, "r²SCAN-D4": -142.8, "CCSD(T)": -146.8, "range": "9.1 kJ/mol, 6% of their mean size", "signs": "agree"}, "of_which_zero_point_kJ_mol": 3.1, "reaction_entropy_at_298_K_J_mol_K": -14.0, "ωB97M-V_reaction_free_energy_at_1_bar_kJ_mol": {"100 °C": -132.6, "200 °C": -131.3, "300 °C": -129.9, "400 °C": -128.6}, "paths": [{"whole_spin": "singlet", "tries": 100, "path": "The lowest found. A lower one may exist.", "stages": [{"no_barrier": "On the potential the free reactants can fall together into the products' complex with no barrier. ωB97X-D3(BJ) single points at 23 places on that approach, from +22 to -254 kJ/mol over those molecules in their lowest spins, show none over 4 kJ/mol, though one between two of them wouldn't show, and that functional and basis tend to bind more than ωB97M-V does."}], "lowest_complexes_found": [{"what": "the products' complex", "enthalpy_over_the_free_reactants_at_298_K_kJ_mol": {"ωB97M-V": -247.8, "PW6B95-D3(BJ)": -243.4, "PBE0-D3(BJ)": -243.7, "r²SCAN-D4": -248.3, "range": "4.9 kJ/mol, 2% of their mean size", "signs": "agree"}, "entropy_at_298_K_J_mol_K": -188.2, "parting": ["Rh–Cl 2.54 Å, order 0.41", "Zn–C 3.25 Å, order 0.00"], "forming": ["Rh–C 1.98 Å, order 1.02", "Zn–Cl 2.26 Å, order 0.63"], "other_bonds_between_the_two": ["Rh–C 2.24 Å, order 0.29", "Rh–H 1.76 Å, order 0.33", "Cl–Zn 2.37 Å, order 0.44"], "charge_on_the_first_reactants_atoms_e": -0.28}]}], "rates": {"no_saddle": "The methods enter only by the reaction's free energy, so their agreement says nothing of the rate's error.", "°C": [100, 200, 300, 400], "log10_rate_constant_cm3_per_molecule_and_s": {"hard spheres": [-9.6, -9.5, -9.5, -9.5]}, "ωB97M-V_log10_chance_per_collision": [0.0, 0.0, 0.0, 0.0], "ωB97M-V_limited_at_300_°C_by": "the reactants' meeting, so this is only a ceiling, and the need to line up can make the real rate far lower"}, "doubts": ["Some of these results are doubtful; see the notes after them."], "notes_on_the_results": {"doubts": ["Rh(C2H5)Cl2 is lower as a triplet in r²SCAN-D4 (5 kJ/mol), but every method's values are for the singlet."]}, "run_times": ["search over shapes, conformers and spins, with the learned potential OrbMol-v2, 4 runs (9 to 16 atoms): 19 to 114 s each on 4 vCPUs (AMD EPYC).", "ωB97X-D3(BJ) relaxations and vibrations, and single points in four functionals, in PySCF, 3 runs (10 to 16 atoms): 303 to 2,191 s each on 8 vCPUs (AMD EPYC, Intel Xeon).", "ωB97X-D3(BJ) relaxations and vibrations, and single points in four functionals, in PySCF (9 atoms): 205 s on 4 vCPUs (AMD EPYC).", "search for a reaction's path, with the learned potential OrbMol-v2 (25 atoms): 591 s on 16 vCPUs (Intel Xeon).", "ωB97X-D3(BJ) single points along a path, in PySCF (25 atoms): 2,011 s on 16 vCPUs (AMD EPYC).", "ωB97X-D3(BJ) relaxation of a complex, its vibrations, and single points in four functionals, in PySCF (25 atoms): 2,574 s on 16 vCPUs (Intel Xeon).", "ωB97X-D3(BJ) relaxation of a complex, in PySCF (25 atoms): 5,305 s on 16 vCPUs (AMD EPYC).", "CCSD(T) in a triple-zeta basis, and MP2 in that and a quadruple-zeta one, in PySCF, 3 runs (10 to 16 atoms): 860 to 1,757 s each on 16 vCPUs (AMD EPYC, Intel Xeon).", "CCSD(T) in a triple-zeta basis, and MP2 in that and a quadruple-zeta one, in PySCF (9 atoms): 350 s on 8 vCPUs (AMD EPYC)."]}